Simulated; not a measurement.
{"series": "Adsorption of pyridine on amorphous Al₂O₃", "what_changes": "how the surface is ended", "about": "These values are gathered from the members' own records, and the series may have further members that aren't given here. A pair of members is compared in the methods that have both. The methods disagree on it if two put it in opposite orders, each by more than any stated margin, and it's otherwise too close to tell if one is within that margin. Signs are counted likewise. A percentage is null where the mean size is within the margin. Agreement between methods doesn't show that they're right.", "quantities": [{"quantity": "adsorption energy, in eV", "methods_and_checks": ["Plane-wave PAW DFT, with one adsorbate in a periodic slab's cell. A learned potential proposed the poses, r²SCAN+rVV10 relaxed the best, and the other functionals took its lowest structure, which they relaxed again on metals and left as it was elsewhere, so another form may be lower in them. Each value is for the lowest structure found in which the adsorbate stays whole, counted from the clean slab and the free adsorbate, and is negative for binding. A member that reacted in every start, or in effect in its lowest structure, is missing. Reactions weren't searched for and no barrier was calculated, so a member with no remark on a lower product may be only metastable too. Members can also differ in their cell, as each one's coverage shows, and unlike surfaces in their slab's thickness and in how fully they're ended."], "members": [{"member": "bare amorphous Al₂O₃", "note": "0.9 per nm²; N bonded to the surface's Al at 2.00 Å, with 1 Al–O bond of the slab opened; its class is unchecked against measurements. ", "r²SCAN+rVV10": -1.82, "rev-vdW-DF2": -1.64, "RPBE-D3": -1.5, "HSE06-D3": -1.87, "ωB97M-V": -1.83}, {"member": "amorphous Al₂O₃ with 7.2 F per nm²", "note": "0.9 per nm²; N bonded to the surface's Al at 1.99 Å; counted from a metastable form of the clean slab; its class is unchecked against measurements", "r²SCAN+rVV10": -2.07, "rev-vdW-DF2": -1.95, "RPBE-D3": -1.91, "HSE06-D3": -2.08, "ωB97M-V": -2.08}, {"member": "amorphous Al₂O₃ with 7.2 OH per nm²", "note": "0.9 per nm²; N bonded to the surface's Al at 2.04 Å; counted from a metastable form of the clean slab; its class is unchecked against measurements", "r²SCAN+rVV10": -1.46, "rev-vdW-DF2": -1.35, "RPBE-D3": -1.35, "HSE06-D3": -1.44, "ωB97M-V": -1.48}], "agreement": {"margin": 0.05, "all methods": {"on_each_member's_sign": {"agree": 3, "disagree": 0}, "on_each_pair's_order": {"agree": 3, "disagree": 0}}, "rev-vdW-DF2 against r²SCAN+rVV10": {"on_each_member's_sign": {"agree": 3, "disagree": 0}, "on_each_pair's_order": {"agree": 3, "disagree": 0}, "mean_difference": 0.137, "mean_absolute_difference_as_percent_of_the_mean_size": 7.7, "mean_absolute_difference_in_changes_between_members_as_percent_of_their_mean_size": 11.5}, "RPBE-D3 against r²SCAN+rVV10": {"on_each_member's_sign": {"agree": 3, "disagree": 0}, "on_each_pair's_order": {"agree": 3, "disagree": 0}, "mean_difference": 0.197, "mean_absolute_difference_as_percent_of_the_mean_size": 11.0, "mean_absolute_difference_in_changes_between_members_as_percent_of_their_mean_size": 34.4}, "HSE06-D3 against r²SCAN+rVV10": {"on_each_member's_sign": {"agree": 3, "disagree": 0}, "on_each_pair's_order": {"agree": 3, "disagree": 0}, "mean_difference": -0.0133, "mean_absolute_difference_as_percent_of_the_mean_size": 1.5, "mean_absolute_difference_in_changes_between_members_as_percent_of_their_mean_size": 11.5}, "ωB97M-V against r²SCAN+rVV10": {"on_each_member's_sign": {"agree": 3, "disagree": 0}, "on_each_pair's_order": {"agree": 3, "disagree": 0}, "mean_difference": -0.0133, "mean_absolute_difference_as_percent_of_the_mean_size": 0.7, "mean_absolute_difference_in_changes_between_members_as_percent_of_their_mean_size": 1.6}}}]}